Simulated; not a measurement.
{"material": "R-3 La₄Ti₃O₁₂(0001) on P6₃/mmc WSe₂(0001)", "family": "junctions of semiconductors and insulators", "design": {"substrate": "WSe2", "film": "La4Ti3O12", "fit": 1}, "method": "One abrupt interface between two stoichiometric slabs in vacuum, at 0 K, with the film strained to the substrate. Indices are on the axes of each space group's standard setting. Each crystal was relaxed beforehand in r²SCAN+rVV10 in VASP. The learned potential PET-MAD ranked its faces and endings, and with D3 chose the arrangement, and but for magnetic metals and some other magnets set the film's thinning and inner displacements and each slab's far face, which DFT holds as they are. r²SCAN+rVV10 in our DFT code (PAW, 480 eV, dipole correction) relaxed up to 6 Å on each side of the interface, and the same atoms of each slab alone, for up to three pairs of endings. The values are those of the pair with the highest work of separation less the cost of its two cuts, which is the potential's less what the bare slabs gain in DFT. Band edges are those of the unstrained bulk crystals in HSE06, plus any spin–orbit shift from r²SCAN in VASP, lined up by the atoms' potentials in each slab's middle, and followed to the interface along any field there.", "check_against_measurements": {"summary": "The valence offsets were compared with published measurements on 103 pairs, whatever face was measured, and the conduction offsets on 40, many of them derived from measured gaps. They were 0.91 and 0.93 eV off (root mean square). Half of the valence offsets were within 0.38 eV, but 19 missed by over 1 eV, and the worst by 3.9 eV. Sorted afterwards, those with a face that is said to be made neutral by a partly filled plane, or with a warning of a field, did no better than predicting no change, and those with a gap of over 6 eV were about 1.2 eV off. The work and the dipole are unchecked. About a fifth of the library was added after this comparison: most of its magnets, ordered alloys and semimetals, every crystal of over 24 atoms, and those with Pr, Nd or a noble gas.", "properties": {"valence offset": {"bar": "missed, with a mean error in a change of 0.92 eV, against a bar of 0.35 and 1.76 for predicting no change", "least_change_taken_as_resolved": "0.95 eV"}, "conduction offset": {"bar": "missed, with a mean error in a change of 0.70 eV, against a bar of 0.35 and 1.42 for predicting no change", "least_change_taken_as_resolved": "0.95 eV"}}}, "known_limit": "Our DFT code often warns that a k-mesh, which is shifted off Γ, lacks the crystal's symmetry. For 107 bulk crystals with that warning, the HSE06 gaps were within 0.1 eV of VASP's. Its effect on the slabs is untested.", "warnings": ["Nothing tests how far the two crystals would react in time, or whether this interface could be grown. Other faces, endings or oxygen contents can give very different values."], "caution": "Some of these results are doubtful; see the notes after them.", "substrate": {"formula": "WSe2", "space_group": "P6_3/mmc", "lattice_lengths_A": [3.299, 3.299, 13.083], "face": "(0001)", "cells_in_the_ending": 1, "outer_planes_before_relaxing": "Se, W at 1.7 Å", "on_the_relaxed_bare_face": "each element's outermost atom lies at a depth of 0.0 Å for Se and 1.7 Å for W", "hse06_gap_eV": 1.42, "r2scan_rvv10_gap_without_spin_orbit_coupling_eV": 1.12, "spin_orbit_coupling_included": true, "bare_ionisation_energy_eV": 5.12, "bare_electron_affinity_eV": 3.7}, "film": {"formula": "La4Ti3O12", "space_group": "R-3", "lattice_lengths_A": [5.55, 5.55, 26.082], "face": "(0001)", "cells_in_the_ending": 1, "outer_planes_before_relaxing": "La, O₃ at 0.3 Å, Ti at 1.1 Å, LaO₃ at 2.4 Å", "on_the_relaxed_bare_face": "each element's outermost atom lies at a depth of 0.0 Å for O, 0.0 Å for La and 0.8 Å for Ti", "note": "The lattice lengths are the unstrained crystal's, and the bare levels the strained film's.", "hse06_gap_eV": 4.5, "r2scan_rvv10_gap_without_spin_orbit_coupling_eV": 3.38, "spin_orbit_coupling_included": true, "bare_ionisation_energy_eV": 6.4, "bare_electron_affinity_eV": 1.9}, "fit": "1 cell of La₄Ti₃O₁₂(0001) on 3 of WSe₂(0001), with [11-20] along [1-100], in 28.3 Å² and 93 atoms; the film is strained by +3.0% and +3.0% in the plane and −1.9% along its normal", "values": {"valence_offset_eV": -1.56, "conduction_offset_eV": 1.52, "work_of_separation_J_per_m2": 0.5, "shortest_distance_across_A": 3.22, "interface_dipole_eV": -0.28, "alignment": "straddling (type I), with the lower conduction edge in WSe₂ and the higher valence edge in WSe₂"}, "standard_errors": {}, "definitions": {"valence_offset_eV": "The film's valence edge less the substrate's.", "conduction_offset_eV": "The film's conduction edge less the substrate's.", "work_of_separation_J_per_m2": "The energy to part the interface into two relaxed slabs, with the film still strained.", "shortest_distance_across_A": "The shortest distance between an atom of the substrate and one of the film.", "interface_dipole_eV": "How far joining raises the film's levels against the substrate's, from where a common vacuum level puts them."}, "search": ["the learned potential PET-MAD, with D3's dispersion, relaxed 32 placings, and has a work of separation of 0.66 J/m² for this one", "WSe₂ ends, before relaxing and in one cell of its face, in Se, W at 1.7 Å", "La₄Ti₃O₁₂ ends, before relaxing and in one cell of its face, in La, O₃ at 0.3 Å, Ti at 1.1 Å, LaO₃ at 2.4 Å"], "other_endings": [], "bonding": "shortest distance across 3.22 Å (O–Se, the film's atom first); contacts within 1.17 times their covalent radii and 0.7 Å of both atoms' shortest: La–Se 10.6 per nm² at 3.45 Å", "structure": {"cell_A": [[0.0, 5.715, 0.0], [-4.949, -2.857, 0.0], [0.0, 0.0, 64.0]], "symbols": "Se W Se Se W Se Se W Se Se W Se Se W Se Se W Se Se W Se Se W Se Se W Se Se W Se Se W Se Se W Se La O O O Ti La O O O Ti O O O La Ti O O O La La O O O Ti La O O O Ti O O O La Ti O O O La La O O O Ti La O O O Ti O O O La Ti O O O La", "substrate_atoms": 36, "positions_from_the_learned_potential_A": [[-1.64, 0.95, 7.34], [-3.3, 1.9, 9.01], [-1.65, 0.95, 10.67], [-3.3, 1.9, 13.98], [-1.65, 0.95, 15.65], [-3.3, 1.9, 17.31], [-1.65, 0.95, 20.52], [-3.3, 1.9, 22.19], [-1.65, 0.95, 23.86], [-1.65, 2.86, 27.05], [-0.01, 1.9, 28.71], [-1.66, 2.85, 30.37], [-3.29, 3.8, 7.34], [-4.95, -0.96, 9.01], [-3.3, 3.8, 10.67], [-0.0, 1.9, 13.98], [-3.3, -1.9, 15.65], [-0.0, 1.9, 17.31], [-3.3, -1.9, 20.52], [-0.0, 1.9, 22.19], [-3.3, -1.9, 23.86], [-3.31, -0.01, 27.05], [-1.66, -0.95, 28.71], [-3.31, 0.0, 30.37], [-4.94, 0.95, 7.34], [-1.65, 4.76, 9.01], [-4.95, 0.95, 10.67], [-1.65, 4.76, 13.98], [-0.0, 3.81, 15.65], [-1.65, 4.76, 17.31], [-0.0, 3.81, 20.52], [-1.65, 4.76, 22.19], [-0.0, 3.81, 23.86], [-0.01, 0.0, 27.05], [-3.31, 1.9, 28.7], [-0.01, 5.71, 30.37], [-1.67, -0.94, 56.65], [-4.6, -2.58, 56.66], [-1.62, 2.41, 56.66], [-3.74, 0.19, 56.65], [-0.02, 1.91, 55.91], [-3.32, 1.91, 54.82], [-0.51, 3.59, 54.58], [-3.26, -1.36, 54.58], [-1.23, 0.64, 54.58], [-1.67, -0.95, 53.44], [-2.81, 0.26, 52.41], [-0.04, 5.15, 52.42], [-2.14, 3.18, 52.41], [-0.02, 1.91, 52.33], [-3.32, 1.91, 51.15], [-3.8, -2.16, 50.37], [-1.65, 1.51, 50.37], [-4.51, 0.67, 50.37], [-1.67, -0.95, 50.08], [-0.02, 1.91, 48.4], [-2.84, 0.26, 48.11], [-0.04, 5.17, 48.11], [-2.14, 3.15, 48.11], [-3.32, 1.91, 47.33], [-1.67, -0.95, 46.14], [-3.84, -2.18, 46.04], [-1.65, 1.54, 46.04], [-4.47, 0.65, 46.04], [-0.02, 1.91, 44.98], [-1.16, 3.14, 43.91], [-3.34, -0.58, 43.91], [-0.52, 0.31, 43.91], [-3.32, 1.91, 43.8], [-1.67, -0.95, 42.62], [-2.16, 0.7, 41.84], [-0.0, 4.36, 41.84], [-2.86, 3.52, 41.84], [-0.02, 1.91, 41.55], [-3.32, 1.91, 39.88], [-1.19, 3.12, 39.58], [-3.34, -0.55, 39.58], [-0.49, 0.29, 39.58], [-1.67, -0.95, 38.8], [-0.02, 1.91, 37.63], [-2.17, 0.69, 37.54], [-4.93, 1.52, 37.56], [-2.84, 3.51, 37.54], [-3.32, 1.91, 36.5], [-4.48, 3.08, 35.39], [-1.71, 2.32, 35.4], [-3.76, 0.31, 35.4], [-1.67, -0.95, 35.15], [-0.02, 1.91, 34.08], [-0.38, 3.54, 33.31], [-3.37, -1.46, 33.32], [-1.25, 0.78, 33.32], [-3.32, 1.91, 33.25]], "relaxed_positions_A": [[-1.64, 0.95, 7.34], [-3.3, 1.9, 9.01], [-1.65, 0.95, 10.67], [-3.3, 1.9, 13.98], [-1.65, 0.95, 15.65], [-3.3, 1.9, 17.31], [-1.65, 0.95, 20.52], [-3.3, 1.9, 22.19], [-1.65, 0.95, 23.86], [-1.65, 2.86, 27.15], [-0.01, 1.91, 28.82], [-1.66, 2.86, 30.48], [-3.29, 3.8, 7.34], [-4.95, -0.96, 9.01], [-3.3, 3.8, 10.67], [0.0, 1.9, 13.98], [-3.3, -1.9, 15.65], [0.0, 1.9, 17.31], [-3.3, -1.9, 20.52], [0.0, 1.9, 22.19], [-3.3, -1.9, 23.86], [-3.31, -0.0, 27.15], [-1.66, -0.95, 28.82], [-3.31, 0.0, 30.48], [-4.94, 0.95, 7.34], [-1.65, 4.76, 9.01], [-4.95, 0.95, 10.67], [-1.65, 4.76, 13.98], [0.0, 3.81, 15.65], [-1.65, 4.76, 17.31], [0.0, 3.81, 20.52], [-1.65, 4.76, 22.19], [0.0, 3.81, 23.86], [-0.01, 0.0, 27.15], [-3.31, 1.91, 28.8], [-0.01, 5.72, 30.48], [-1.67, -0.94, 56.71], [-4.6, -2.58, 56.72], [-1.61, 2.41, 56.72], [-3.73, 0.19, 56.72], [-0.02, 1.91, 55.97], [-3.32, 1.91, 54.88], [-0.51, 3.59, 54.64], [-3.25, -1.36, 54.64], [-1.23, 0.64, 54.64], [-1.67, -0.95, 53.5], [-2.8, 0.26, 52.47], [-0.03, 5.15, 52.48], [-2.13, 3.17, 52.47], [-0.02, 1.91, 52.39], [-3.32, 1.9, 51.21], [-3.8, -2.16, 50.43], [-1.65, 1.5, 50.43], [-4.5, 0.66, 50.43], [-1.67, -0.95, 50.14], [-0.02, 1.91, 48.46], [-2.83, 0.26, 48.17], [-0.03, 5.17, 48.17], [-2.13, 3.15, 48.17], [-3.32, 1.91, 47.39], [-1.67, -0.95, 46.21], [-3.83, -2.18, 46.1], [-1.65, 1.54, 46.1], [-4.46, 0.65, 46.1], [-0.02, 1.9, 45.04], [-1.15, 3.14, 43.97], [-3.33, -0.59, 43.97], [-0.52, 0.31, 43.97], [-3.32, 1.91, 43.86], [-1.67, -0.95, 42.68], [-2.15, 0.7, 41.9], [0.0, 4.36, 41.9], [-2.85, 3.52, 41.9], [-0.02, 1.91, 41.61], [-3.32, 1.91, 39.94], [-1.18, 3.12, 39.64], [-3.33, -0.55, 39.64], [-0.48, 0.29, 39.64], [-1.67, -0.95, 38.86], [-0.02, 1.91, 37.68], [-2.17, 0.69, 37.59], [-4.93, 1.52, 37.59], [-2.83, 3.5, 37.59], [-3.31, 1.91, 36.57], [-4.47, 3.09, 35.44], [-1.71, 2.32, 35.44], [-3.76, 0.31, 35.44], [-1.66, -0.95, 35.22], [-0.02, 1.91, 34.12], [-0.38, 3.54, 33.35], [-3.37, -1.45, 33.35], [-1.25, 0.78, 33.35], [-3.31, 1.91, 33.35]], "largest_force_eV_per_A": 0.054}, "notes_on_the_results": {"warnings": ["In the slab of La₄Ti₃O₁₂, the elements' potentials have shifted from the bulk's by amounts that differ by 0.26 eV, and their mean places its edges.", "The joined cell has rearranged, moving an atom of Se in WSe₂ by 1.9 Å, and another search could end elsewhere.", "Alone, the slab of WSe₂ has rearranged, moving an atom of Se by 1.9 Å, much as in the joined cell. Its bare levels are that slab's, and the work is measured against it."]}, "run_times": ["structure search with the learned potential PET-MAD and D3 (93 atoms): 141 s on 16 vCPUs (AMD EPYC).", "r²SCAN+rVV10 potentials and edges of a bulk crystal in our DFT code, 2 runs (6 to 19 atoms): 6 to 8 s each on 16 vCPUs (AMD EPYC).", "HSE06 band edges of a bulk crystal in our DFT code (6 atoms): 15 s on 16 vCPUs (AMD EPYC).", "HSE06 band edges of a bulk crystal in our DFT code (19 atoms): 15 s on 60 vCPUs (AMD EPYC).", "r²SCAN+rVV10 relaxation of a slab in our DFT code, 3 runs (36 to 93 atoms): 41 to 876 s each on 16 vCPUs (AMD EPYC).", "r²SCAN+rVV10 single point of a slab in our DFT code, 3 runs (36 to 93 atoms): 25 to 154 s each on 16 vCPUs (AMD EPYC)."]}